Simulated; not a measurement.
{"property": "nucleation of a metal on a surface: a small cluster, flat against heaped", "metal": "Ni", "atoms": 2, "substrate": "β-Si₃N₄(10-10) with 4.5 NH₂ and 4.5 NH per nm²", "series": ["Ni clusters on β-Si₃N₄(10-10) with 4.5 NH₂ and 4.5 NH per nm², by the number of atoms", "Clusters of 2 atoms on β-Si₃N₄(10-10) with 4.5 NH₂ and 4.5 NH per nm², by the metal", "Clusters of 2 Ni atoms, by the substrate"], "slab": "The slab was cut from the bulk crystal, with six planes of Si. Its lowest layers are held at the bulk's places, and their cut bonds are capped with H. Its top was annealed with the learned potential PET-MAD-S 1.6, and r²SCAN+rVV10 then chose among several forms. Its cell has 120 atoms.", "method": "Plane-wave PAW DFT, with a dipole correction, a 2×2 k-mesh and 0.03 eV of Gaussian smearing, from which the energies are extrapolated to none. r²SCAN+rVV10 (cutoff 510 eV) chose the structures. PBEsol (510 eV) and rev-vdW-DF2 (510 eV) relaxed those again wherever they give a value, with no wider search. All are on r²SCAN+rVV10's lattice. HSE06+D3(BJ) (510 eV) gives single points on r²SCAN+rVV10's structures. In the DFT code each final energy had a search for lower electronic states with collinear spins, which doesn't try every magnetic order. There is no spin–orbit, zero-point or thermal term, and no vibrations were calculated. The free atom is in each method's lowest state, which needn't be the real atom's.", "search": "The learned potentials PET-MAD-S v1.6.0 and PET-OMat-S v1.0.0 (with D3) and a third one relaxed 406 random, grown and altered starts, some of them as deep as the lone adatom, and any that split or came within 4.3 Å of its periodic image was dropped. r²SCAN+rVV10 at 450 eV on a 1×1 k-mesh shifted off Γ began to relax 27 of their low structures, and went on with 10, of which 3 had the full settings. A potential also chose some of the relaxations' steps, but every structure here ends on DFT's own forces (at most 0.06 eV/Å, or 0.08 in the other relaxed methods).", "definitions": "A cluster is heaped if an atom sits on top of others, or stands over 1.2 Å above one and clearly further from the slab, so an upright one counts. Any other is called flat, and can be tilted, puckered or even three-dimensional. Either may be a saddle. One under which a bond of the slab has parted counts apart, as reacted. Reactions, alloying and defects weren't searched for. But for their difference, the energies are of the lower of flat and heaped, and a positive binding is a gain.", "known_errors": "This method missed our own marks against measurements. In r²SCAN+rVV10, dimers' binding on metals had a median error of 47% (0.09 eV; always guessing the measured median gives 34%), too strong in 6 of 14, with the right sign in 10 of 11 changes over 0.1 eV. Lone atoms' binding, nearly all on metals, had a median error of 26% (0.53 eV; always guessing the measured median gives 15%), too strong in 21 of 26, with the right sign in 48 of 62 changes over 0.1 eV. Whether the flat cluster of six is the lower gave the observed wetting in 50 of 59 pairs, and wrongly said 'wets' in 9 and 'does not wet' in 0, while guessing that metals alone are wetted gets 50. No nitride, silica or passivated face was among these. A search of twice the effort from another seed, on 25 random pairs of this sort, ended over 0.1 eV lower for 8 of 129 structures and as much higher for 1 (by at most 1.2 eV, or 11% of that one's binding against free atoms). It found 6 forms that the first hadn't, and missed 3. With a denser mesh (and a metal one layer thicker) or a wider sheet, the binding per atom of 12 clusters of four against free atoms moved by at most 0.09 eV (2%). Heaped less flat moved by at most 0.11 eV (10% of its mean size), but for one case whose new search missed the lowest heap, by 2.0 eV.", "doubts": ["Some of these results are doubtful; see the notes after them."], "energies_eV": {"heaped less flat, for the whole cluster (positive if flat is lower)": {"r²SCAN+rVV10": -0.14, "PBEsol": -0.24, "rev-vdW-DF2": 0.0, "HSE06+D3(BJ)": 0.09}, "binding per atom, against lone adatoms": {"r²SCAN+rVV10": 0.72, "PBEsol": 0.21, "rev-vdW-DF2": 0.43, "HSE06+D3(BJ)": 0.93}, "binding of the last atom, against a lone adatom": {"r²SCAN+rVV10": 1.44, "PBEsol": 0.42, "rev-vdW-DF2": 0.86, "HSE06+D3(BJ)": 1.87}, "energy per atom over the bulk metal": {"r²SCAN+rVV10": 2.51, "PBEsol": 2.66, "rev-vdW-DF2": 2.46}, "binding per atom, against free atoms": {"r²SCAN+rVV10": 2.34, "PBEsol": 2.8, "rev-vdW-DF2": 2.42, "HSE06+D3(BJ)": 2.06}}, "agreement_on_the_sign": {"heaped less flat, for the whole cluster (positive if flat is lower)": "the methods disagree", "binding per atom, against lone adatoms": "all 4 methods agree"}, "reacted_over_the_lowest_intact_in_r²SCAN+rVV10_eV": -0.95, "structures_in_r²SCAN+rVV10": {"surface_cell_ang": [[11.56, 0.0], [-1.57, 11.45]], "flat": {"shape": "a line", "raised_atoms": 0, "distances_between_neighbours_ang": [2.19], "each_atom's_nearest_in_the_slab_ang": ["H 2.45", "N 2.01, N 2.02"], "heights_over_the_clean_slab's_highest_atom_but_H_ang": [1.13, 0.35], "largest_move_of_a_slab_atom_but_H_ang": 0.22, "bader_charge_e": -0.07, "atoms'_Hirshfeld_moments_muB": [1.1, 0.8], "moment_of_the_cell_muB": 2.0, "highest_filled_and_lowest_empty_level_on_the_mesh_from_the_vacuum_eV": [-3.09, -1.89], "binding_within_the_cluster_lifted_off_and_frozen_eV": 2.06, "binding_of_that_frozen_cluster_to_the_slab_eV": 2.47, "distance_to_its_periodic_image_ang": 10.1, "atoms_from_its_middle_ang": ["Ni -0.54 -0.87 0.39", "Ni 0.54 0.87 -0.39"], "nearest_slab_atoms_ang": ["N 2.51 1.10 -0.71", "N 0.32 2.85 -0.72", "H -1.06 -0.95 -2.00", "H 1.01 3.36 -0.18", "H 2.87 1.93 -0.24", "H 3.08 0.31 -0.38", "H -0.60 3.21 -0.42", "Si 2.66 1.23 -2.46", "Si 0.46 3.12 -2.46", "N 1.62 0.06 -3.17", "N -0.59 1.97 -3.18", "Si -0.04 0.37 -3.62", "H 0.87 -2.68 -2.02"]}, "heaped": {"shape": "a line", "raised_atoms": 1, "distances_between_neighbours_ang": [2.2], "each_atom's_nearest_in_the_slab_ang": ["N 2.04, N 2.04", "N 2.02"], "heights_over_the_clean_slab's_highest_atom_but_H_ang": [-0.87, 0.79], "largest_move_of_a_slab_atom_but_H_ang": 0.34, "bader_charge_e": -0.05, "atoms'_Hirshfeld_moments_muB": [0.8, 1.1], "moment_of_the_cell_muB": 2.0, "highest_filled_and_lowest_empty_level_on_the_mesh_from_the_vacuum_eV": [-2.67, -1.43], "binding_within_the_cluster_lifted_off_and_frozen_eV": 2.05, "binding_of_that_frozen_cluster_to_the_slab_eV": 2.62, "distance_to_its_periodic_image_ang": 10.8, "atoms_from_its_middle_ang": ["Ni 0.47 0.54 -0.83", "Ni -0.47 -0.54 0.83"], "nearest_slab_atoms_ang": ["N -1.71 -1.96 0.10", "N 1.83 -0.13 -2.20", "N -0.38 1.79 -2.20", "H -1.02 2.26 -1.55", "H 2.39 -0.70 -1.56", "H -1.38 -2.88 0.41", "H -2.66 -1.77 0.41", "H -3.04 0.28 0.51", "H 0.70 -2.98 0.51", "Si -1.31 0.70 -3.21", "Si 0.88 -1.20 -3.20", "Si -1.62 -1.86 -1.65", "H 2.34 2.70 0.20", "N -0.03 -2.26 -2.19", "N -2.24 -0.33 -2.19", "Si 2.86 1.09 -2.88", "Si 0.67 3.00 -2.88", "N 2.31 2.66 -2.48"]}, "reacted": {"shape": "a line", "distances_between_neighbours_ang": [2.49], "each_atom's_nearest_in_the_slab_ang": ["H 1.60, N 1.97, N 2.22", "H 1.65, N 2.03, N 2.17"], "heights_over_the_clean_slab's_highest_atom_but_H_ang": [-0.59, -0.27], "slab_bonds_parted": {"H–N": 1}, "largest_move_of_a_slab_atom_but_H_ang": 0.97, "bader_charge_e": 0.96, "atoms'_Hirshfeld_moments_muB": [0.9, 0.9], "moment_of_the_cell_muB": 2.0, "highest_filled_and_lowest_empty_level_on_the_mesh_from_the_vacuum_eV": [-2.76, -1.56], "distance_to_its_periodic_image_ang": 9.7, "atoms_from_its_middle_ang": ["Ni -0.97 -0.76 -0.16", "Ni 0.97 0.76 0.16"], "nearest_slab_atoms_ang": ["H 0.13 -0.43 0.95", "N -1.20 0.35 -1.77", "N 2.36 2.22 0.42", "N 1.49 1.21 -1.90", "N -1.97 -2.69 0.31", "H 1.17 -1.82 -0.90", "H 1.95 3.02 0.89", "H 3.20 1.86 0.89", "H -2.81 -2.47 0.84", "Si 2.58 2.45 -1.31", "N 1.07 -1.57 -1.87", "H -1.44 -3.39 0.81", "N -3.03 -1.72 -1.93", "Si -2.04 -0.63 -2.84", "Si -0.19 1.52 -2.41", "Si -2.35 -3.19 -1.34", "Si 2.07 -0.33 -2.45", "H -0.37 3.51 0.80", "H -2.84 1.72 -1.12", "H 4.01 -0.32 0.79", "H -4.16 -0.88 0.92", "N -0.78 -3.66 -1.89"]}}, "states_in_HSE06+D3(BJ)": {"flat": {"moment_of_the_cell_muB": 2.0, "highest_filled_and_lowest_empty_level_on_the_mesh_from_the_vacuum_eV": [-3.76, -1.21]}, "heaped": {"moment_of_the_cell_muB": 2.0, "highest_filled_and_lowest_empty_level_on_the_mesh_from_the_vacuum_eV": [-3.24, -1.24]}, "clean slab": {"band_edges_from_the_vacuum_on_a_2x2_mesh_through_Gamma_eV": [-5.44, -0.76]}, "D3's_part_of_heaped_less_flat_which_can_jump_with_coordination_eV": -0.15}, "lone_adatom": {"binding_against_the_free_atom_eV": {"r²SCAN+rVV10": 1.61, "PBEsol": 2.59, "rev-vdW-DF2": 1.99, "HSE06+D3(BJ)": 1.12}, "in_r²SCAN+rVV10": {"each_atom's_nearest_in_the_slab_ang": ["N 1.95, N 1.95, H 2.00"], "heights_over_the_clean_slab's_highest_atom_but_H_ang": [-0.9], "largest_move_of_a_slab_atom_but_H_ang": 0.9, "bader_charge_e": 0.07, "atoms'_Hirshfeld_moments_muB": [0.0], "moment_of_the_cell_muB": 0.0, "highest_filled_and_lowest_empty_level_on_the_mesh_from_the_vacuum_eV": [-2.56, -0.88]}}, "free_atom's_unpaired_electrons": {"r²SCAN+rVV10": 2.0, "PBEsol": 2.0, "rev-vdW-DF2": 2.0, "HSE06+D3(BJ)": 2.0}, "bulk_metal_cohesive_energy_eV": {"r²SCAN+rVV10": 4.85, "PBEsol": 5.46, "rev-vdW-DF2": 4.88}, "clean_slab_in_r²SCAN+rVV10": {"band_edges_from_the_vacuum_on_a_2x2_mesh_through_Gamma_eV": [-4.8, -0.71]}, "notes_on_the_results": {"doubts": ["Under the lone adatom, a slab atom over 4.5 Å away moved by 1.2 Å, so its energy may include a change of the surface itself.", "The lone adatom lies 0.9 Å below the slab's highest atom but H, and so in the surface or a hollow of it.", "Under the heaped cluster, a slab atom over 4.5 Å away moved by 0.9 Å, so its energy may include a change of the surface itself.", "An atom of the heaped cluster lies 0.9 Å below the slab's highest atom but H, and so in the surface or a hollow of it.", "The flat cluster rests on top of the surface's caps, 1.2 Å higher than the foot of the heaped one, which reaches between them, so heaped less flat isn't a preference of shape. Starts at the lone adatom's depth left no lower intact flat one, though a flat one between them may have been missed.", "With 2 Ni a reacted structure lies lower in r²SCAN+rVV10, so the intact ones that the energies use are only metastable.", "The program questioned the state or energy of the lone adatom in HSE06+D3(BJ) (dispersion_reference_change) and the free atom in rev-vdW-DF2 (unconfirmed_state)."]}, "run_times": ["relaxations with a learned potential, and not DFT, 6 runs (121 to 122 atoms): 1 to 19 s each on one shared H100.", "search for a cluster's structures on the learned potential PET-MAD-S v1.6.0, 2 runs (121 to 122 atoms): 540 to 747 s each on 8 vCPUs (Intel Xeon).", "search for a cluster's structures on the learned potential PET-OMat-S v1.0.0, 2 runs (121 to 122 atoms): 748 to 992 s each on 8 vCPUs (AMD EPYC).", "r²SCAN+rVV10 points of a first look at a cluster, in the DFT code, 15 runs (121 to 122 atoms): 13 to 32 s each on one H100.", "r²SCAN+rVV10 points of a first look at a cluster (first steps chosen on PET-MAD-S v1.6.0, corrected to them), in the DFT code, 14 runs (121 to 122 atoms): 21 to 45 s each on one H100.", "r²SCAN+rVV10 points of a first look at a cluster (first steps chosen on PET-OMat-S v1.0.0, corrected to them), in the DFT code, 6 runs (121 to 122 atoms): 20 to 44 s each on one H100.", "r²SCAN+rVV10 points that relax a cluster, in the DFT code, 7 runs (121 to 122 atoms): 13 to 24 s each on one H100.", "r²SCAN+rVV10 points that relax a cluster (first steps chosen on PET-MAD-S v1.6.0, corrected to them), in the DFT code, 5 runs (121 to 122 atoms): 34 to 74 s each on one H100.", "r²SCAN+rVV10 points that relax a cluster (first steps chosen on PET-OMat-S v1.0.0, corrected to them), in the DFT code, 2 runs (121 to 122 atoms): 24 to 39 s each on one H100.", "r²SCAN+rVV10 points that relax a cluster, with the search for lower states, in the DFT code (122 atoms): 41 s on one H100.", "r²SCAN+rVV10 points that relax a cluster, with the search for lower states (first steps chosen on PET-MAD-S v1.6.0, corrected to them), in the DFT code, 3 runs (121 to 122 atoms): 30 to 55 s each on one H100.", "search for a cluster's structures at the lone adatom's depth, on the learned potential PET-MAD-S v1.6.0, 3 runs (122 atoms): 235 to 408 s each on 16 vCPUs (AMD EPYC, Intel Xeon).", "search for a cluster's structures at the lone adatom's depth, on the learned potential PET-OMat-S v1.0.0, 3 runs (122 atoms): 242 to 347 s each on 16 vCPUs (AMD EPYC).", "PBEsol points that relax a cluster, with the search for lower states, in the DFT code (122 atoms): 37 s on one H100.", "rev-vdW-DF2 points that relax a cluster, with the search for lower states, in the DFT code (122 atoms): 56 s on one H100.", "HSE06+D3(BJ) single point of a cluster on its slab, with the search for lower states, in the DFT code, 3 runs (121 to 122 atoms): 51 to 157 s each on one H100.", "r²SCAN+rVV10 single points of a cluster lifted off its slab, with the search for lower states, in the DFT code, 2 runs (2 atoms): 17 to 21 s each on one H100.", "PBEsol points that relax a cluster, with the search for lower states (first steps chosen on PET-MAD-S v1.6.0, corrected to them), in the DFT code, 2 runs (121 to 122 atoms): 44 to 55 s each on one H100.", "rev-vdW-DF2 points that relax a cluster, with the search for lower states (first steps chosen on PET-MAD-S v1.6.0, corrected to them), in the DFT code, 2 runs (121 to 122 atoms): 27 to 55 s each on one H100.", "r²SCAN+rVV10 relaxation of a clean slab (120 atoms): 208 s on 16 vCPUs (Intel Xeon).", "test of whether clusters break a slab's bonds, on the learned potential PET-MAD-S v1.6.0 (124 atoms): 462 s on 4 vCPUs (AMD EPYC).", "test of whether clusters break a slab's bonds, on the learned potential PET-OMat-S v1.0.0 (124 atoms): 373 s on 4 vCPUs (AMD EPYC).", "drawing of a cluster's random starts, 14 runs (121 to 126 atoms): 3 to 4 s each on 4 vCPUs (AMD EPYC).", "r²SCAN+rVV10 points that relax a cluster, with the search for lower states (first steps chosen on PET-OMat-S v1.0.0, corrected to them), in the DFT code (121 atoms): 25 s on one H100.", "PBEsol relaxation of a clean slab, 2 runs (120 atoms): 81 to 234 s each on 16 vCPUs (Intel Xeon).", "rev-vdW-DF2 relaxation of a clean slab, 2 runs (120 atoms): 147 to 148 s each on 16 vCPUs (AMD EPYC, Intel Xeon).", "r²SCAN+rVV10 single point of a clean slab, with the search for lower states, in the DFT code (120 atoms): 169 s on 16 vCPUs (Intel Xeon).", "r²SCAN+rVV10 states of a free atom in the DFT code (1 atoms): 150 s on 8 vCPUs (AMD EPYC).", "r²SCAN+rVV10 relaxation of a bulk metal in the DFT code (1 atoms): 9 s on 8 vCPUs (AMD EPYC).", "r²SCAN+rVV10 single point of a clean slab, for its band edges, in the DFT code (120 atoms): 8 s on one H200.", "PBEsol single point of a clean slab, with the search for lower states, in the DFT code (120 atoms): 57 s on 16 vCPUs (AMD EPYC).", "PBEsol states of a free atom in the DFT code (1 atoms): 27 s on 8 vCPUs (AMD EPYC).", "PBEsol relaxation of a bulk metal in the DFT code (1 atoms): 9 s on 8 vCPUs (AMD EPYC).", "rev-vdW-DF2 single point of a clean slab, with the search for lower states, in the DFT code (120 atoms): 72 s on 16 vCPUs (AMD EPYC).", "rev-vdW-DF2 states of a free atom in the DFT code (1 atoms): 324 s on 8 vCPUs (AMD EPYC).", "rev-vdW-DF2 relaxation of a bulk metal in the DFT code (1 atoms): 10 s on 8 vCPUs (AMD EPYC).", "HSE06+D3(BJ) single point of a clean slab, with the search for lower states, in the DFT code (120 atoms): 41 s on one H200.", "HSE06+D3(BJ) states of a free atom in the DFT code (1 atoms): 253 s on 8 vCPUs (AMD EPYC).", "HSE06+D3(BJ) single point of a clean slab, for its band edges, in the DFT code (120 atoms): 10 s on one H200."]}